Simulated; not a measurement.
{"material": "P-1 Fe₃Al₂Si₃(001) on R-3m CaGa₂As₂(11-20)", "family": "junctions of semiconductors and insulators", "design": {"substrate": "CaGa2As2", "film": "Fe3Al2Si3", "fit": 1}, "method": "One abrupt interface between two stoichiometric slabs in vacuum, at 0 K, with the film strained to the substrate. Indices are on the axes of each space group's standard setting. Each crystal was relaxed beforehand in r²SCAN+rVV10 in VASP. The learned potential PET-MAD ranked its faces and endings, and with D3 chose the arrangement, and but for magnetic metals and some other magnets set the film's thinning and inner displacements and each slab's far face, which DFT holds as they are. r²SCAN+rVV10 in our DFT code (PAW, 480 eV, dipole correction) relaxed up to 6 Å on each side of the interface, and the same atoms of each slab alone, for up to three pairs of endings. The values are those of the pair with the highest work of separation less the cost of its two cuts, which is the potential's less what the bare slabs gain in DFT. Band edges are those of the unstrained bulk crystals in HSE06, plus any spin–orbit shift from r²SCAN in VASP, lined up by the atoms' potentials in each slab's middle, and followed to the interface along any field there.", "check_against_measurements": {"summary": "The valence offsets were compared with published measurements on 103 pairs, whatever face was measured, and the conduction offsets on 40, many of them derived from measured gaps. They were 0.91 and 0.93 eV off (root mean square). Half of the valence offsets were within 0.38 eV, but 19 missed by over 1 eV, and the worst by 3.9 eV. Sorted afterwards, those with a face that is said to be made neutral by a partly filled plane, or with a warning of a field, did no better than predicting no change, and those with a gap of over 6 eV were about 1.2 eV off. The work and the dipole are unchecked. About a fifth of the library was added after this comparison: most of its magnets, ordered alloys and semimetals, every crystal of over 24 atoms, and those with Pr, Nd or a noble gas.", "properties": {"valence offset": {"bar": "missed, with a mean error in a change of 0.92 eV, against a bar of 0.35 and 1.76 for predicting no change", "least_change_taken_as_resolved": "0.95 eV"}, "conduction offset": {"bar": "missed, with a mean error in a change of 0.70 eV, against a bar of 0.35 and 1.42 for predicting no change", "least_change_taken_as_resolved": "0.95 eV"}}}, "known_limit": "Our DFT code often warns that a k-mesh, which is shifted off Γ, lacks the crystal's symmetry. For 107 bulk crystals with that warning, the HSE06 gaps were within 0.1 eV of VASP's. Its effect on the slabs is untested.", "warnings": ["Nothing tests how far the two crystals would react in time, or whether this interface could be grown. Other faces, endings or oxygen contents can give very different values."], "caution": "Some of these results are doubtful; see the notes after them.", "substrate": {"formula": "CaGa2As2", "space_group": "R-3m", "lattice_lengths_A": [3.976, 3.976, 24.89], "face": "(11-20)", "cells_in_the_ending": 1, "outer_planes_before_relaxing": "CaGa₂As₂, CaGa₂As₂ at 2.0 Å", "on_the_relaxed_bare_face": "each element's outermost atom lies at a depth of 0.0 Å for As, 0.2 Å for Ca and 0.5 Å for Ga", "hse06_gap_eV": 0.4, "r2scan_rvv10_gap_without_spin_orbit_coupling_eV": 0.18, "spin_orbit_coupling_included": true, "bare_ionisation_energy_eV": 3.33, "bare_electron_affinity_eV": 2.92}, "film": {"formula": "Fe3Al2Si3", "space_group": "P-1", "lattice_lengths_A": [4.556, 6.258, 7.379], "face": "(001)", "cells_in_the_ending": 1, "outer_planes_before_relaxing": "Al, Fe at 0.7 Å, Si at 1.1 Å, FeAl at 2.1 Å", "on_the_relaxed_bare_face": "each element's outermost atom lies at a depth of 0.0 Å for Al, 0.4 Å for Fe and 0.8 Å for Si", "note": "The lattice lengths are the unstrained crystal's, and the bare levels the strained film's.", "hse06_gap_eV": 1.0, "r2scan_rvv10_gap_without_spin_orbit_coupling_eV": 0.41, "spin_orbit_coupling_included": false, "bare_ionisation_energy_eV": 4.81, "bare_electron_affinity_eV": 3.8}, "fit": "2 cells of Fe₃Al₂Si₃(001) on 1 of CaGa₂As₂(11-20), with [110] along [1-100], in 57.1 Å² and 188 atoms; the film is strained by +4.5% and −2.4% in the plane and −0.2% along its normal", "values": {"valence_offset_eV": -0.78, "conduction_offset_eV": -0.18, "work_of_separation_J_per_m2": 2.13, "shortest_distance_across_A": 2.35, "interface_dipole_eV": 0.7, "alignment": "staggered (type II), with the lower conduction edge in Fe₃Al₂Si₃ and the higher valence edge in CaGa₂As₂"}, "standard_errors": {"valence_offset_eV": 0.2, "conduction_offset_eV": 0.2, "interface_dipole_eV": 0.2}, "definitions": {"valence_offset_eV": "The film's valence edge less the substrate's.", "conduction_offset_eV": "The film's conduction edge less the substrate's.", "work_of_separation_J_per_m2": "The energy to part the interface into two relaxed slabs, with the film still strained.", "shortest_distance_across_A": "The shortest distance between an atom of the substrate and one of the film.", "interface_dipole_eV": "How far joining raises the film's levels against the substrate's, from where a common vacuum level puts them.", "standard_errors": "Rough allowances for tied endings, a field in a slab, charge in r²SCAN's bands or a semimetal's gap on the k-mesh. They aren't statistical, and leave out the method's own error."}, "search": ["the learned potential PET-MAD, with D3's dispersion, relaxed 32 placings, and has a work of separation of 2.34 J/m² for this one", "CaGa₂As₂ ends, before relaxing and in one cell of its face, in CaGa₂As₂, CaGa₂As₂ at 2.0 Å", "Fe₃Al₂Si₃ ends, before relaxing and in one cell of its face, in Al, Fe at 0.7 Å, Si at 1.1 Å, FeAl at 2.1 Å"], "other_endings": [], "bonding": "shortest distance across 2.35 Å (Fe–As, the film's atom first); contacts within 1.17 times their covalent radii and 0.7 Å of both atoms' shortest: Fe–As 3.5 per nm² at 2.35–2.39 Å, Al–As 3.5 per nm² at 2.44 Å, Fe–Ga 7.0 per nm² at 2.48–2.80 Å, Si–Ga 3.5 per nm² at 2.48–2.62 Å, Al–Ga 1.8 per nm² at 2.78 Å, Fe–Ca 1.8 per nm² at 3.01 Å, Si–Ca 3.5 per nm² at 3.07–3.19 Å", "structure": {"cell_A": [[6.887, 0.0, 0.0], [2.296, 8.297, 0.0], [0.0, 0.0, 64.0]], "symbols": "Ca Ga Ga As As Ca Ga Ga As As Ca Ga Ga As As Ca Ga Ga As As Ca Ga Ga As As Ca Ga Ga As As Ca Ga Ga As As Ca Ga Ga As As Ca Ga Ga As As Ca Ga Ga As As Ca Ga Ga As As Ca Ga Ga As As Al Fe Si Fe Al Si Fe Si Si Fe Si Al Fe Si Fe Al Al Fe Si Fe Al Si Fe Si Si Fe Si Al Fe Si Fe Al Al Fe Si Fe Al Si Fe Si Si Fe Si Al Fe Si Fe Al Al Fe Si Fe Al Si Fe Si Si Fe Si Al Fe Si Fe Al Al Fe Si Fe Al Si Fe Si Si Fe Si Al Fe Si Fe Al Al Fe Si Fe Al Si Fe Si Si Fe Si Al Fe Si Fe Al Al Fe Si Fe Al Si Fe Si Si Fe Si Al Fe Si Fe Al Al Fe Si Fe Al Si Fe Si Si Fe Si Al Fe Si Fe Al", "substrate_atoms": 60, "positions_from_the_learned_potential_A": [[3.44, 0.0, 7.02], [1.52, 5.3, 7.26], [7.66, 2.98, 7.28], [5.64, 1.87, 6.8], [3.53, 6.44, 6.8], [9.18, 8.3, 8.8], [4.53, 5.37, 8.83], [4.65, 2.93, 8.83], [2.31, 1.91, 8.91], [6.88, 6.39, 8.89], [5.74, 8.29, 10.91], [8.07, 5.38, 10.91], [1.11, 2.93, 10.91], [5.72, 1.9, 10.9], [3.46, 6.39, 10.9], [2.3, 8.3, 12.88], [4.59, 5.36, 12.88], [4.59, 2.94, 12.88], [2.3, 1.92, 12.88], [6.89, 6.38, 12.88], [5.74, 8.3, 14.86], [8.03, 5.36, 14.86], [1.15, 2.94, 14.86], [5.74, 1.92, 14.86], [3.44, 6.38, 14.86], [2.3, 8.3, 16.85], [4.59, 5.36, 16.85], [4.59, 2.94, 16.85], [2.3, 1.92, 16.85], [6.89, 6.38, 16.85], [5.74, 8.3, 18.84], [8.03, 5.36, 18.84], [1.15, 2.94, 18.84], [5.74, 1.92, 18.84], [3.44, 6.38, 18.84], [2.3, 8.3, 20.83], [4.59, 5.36, 20.83], [4.59, 2.94, 20.83], [2.3, 1.92, 20.83], [6.89, 6.38, 20.83], [5.74, 8.3, 22.82], [8.03, 5.36, 22.82], [1.15, 2.94, 22.82], [5.74, 1.92, 22.82], [3.44, 6.38, 22.82], [6.88, 0.0, 24.87], [4.59, 5.36, 24.87], [4.61, 2.91, 24.85], [2.32, 1.89, 24.72], [6.88, 6.41, 24.77], [3.4, 0.07, 26.83], [8.11, 5.29, 26.63], [0.99, 2.89, 26.55], [5.69, 1.91, 26.82], [3.44, 6.32, 26.97], [6.6, 0.17, 28.92], [4.54, 5.41, 29.08], [3.89, 3.06, 30.26], [2.3, 2.19, 28.51], [6.86, 6.29, 28.51], [7.28, 6.89, 57.2], [1.45, 4.78, 56.8], [6.0, 0.72, 56.44], [2.64, 6.82, 55.7], [7.37, 3.03, 55.56], [7.61, 5.77, 54.92], [4.93, 0.06, 54.43], [0.47, 0.09, 54.14], [3.59, 6.13, 53.7], [6.0, 6.11, 53.32], [7.92, 4.49, 52.84], [8.05, 7.37, 52.37], [6.01, 3.49, 52.08], [5.04, 5.56, 51.31], [7.28, 5.49, 50.9], [2.69, 5.83, 50.78], [1.72, 3.53, 50.26], [8.61, 8.01, 50.13], [6.26, 3.79, 49.72], [5.3, 5.86, 48.95], [7.87, 6.14, 48.66], [5.71, 0.71, 48.16], [3.04, 7.39, 47.7], [7.72, 3.23, 47.33], [6.28, 5.15, 46.92], [1.78, 5.14, 46.55], [8.29, 7.68, 46.09], [3.83, 6.4, 45.58], [6.4, 6.67, 45.3], [7.74, 4.6, 44.52], [5.38, 0.38, 44.11], [5.39, 4.87, 43.99], [2.12, 6.71, 43.48], [6.72, 2.9, 43.34], [6.66, 6.97, 42.94], [8.0, 4.9, 42.16], [5.97, 1.03, 41.88], [6.11, 3.9, 41.37], [5.73, 6.43, 40.92], [8.12, 6.42, 40.54], [2.09, 4.18, 40.14], [6.77, 0.03, 39.76], [4.1, 6.72, 39.31], [6.52, 5.44, 38.8], [2.21, 5.71, 38.52], [8.14, 7.78, 37.74], [3.48, 7.71, 37.33], [1.2, 3.91, 37.21], [4.81, 5.75, 36.69], [7.12, 6.08, 36.56], [2.47, 6.01, 36.15], [8.37, 8.08, 35.39], [6.34, 4.2, 35.09], [6.48, 7.07, 34.62], [8.39, 5.44, 34.15], [3.9, 5.46, 33.77], [2.44, 7.34, 33.39], [7.14, 3.19, 32.98], [6.75, 5.78, 32.54], [2.34, 4.42, 31.99], [0.38, 0.55, 31.81], [3.72, 6.84, 31.08], [6.04, 6.81, 30.62], [7.17, 4.61, 30.27], [2.69, 2.75, 57.2], [3.75, 0.63, 56.8], [3.7, 4.86, 56.44], [4.93, 2.68, 55.7], [5.08, 7.18, 55.56], [3.02, 1.62, 54.92], [2.64, 4.21, 54.43], [5.06, 4.23, 54.14], [5.88, 1.98, 53.7], [1.4, 1.97, 53.32], [3.32, 0.35, 52.84], [3.46, 3.22, 52.37], [3.72, 7.64, 52.08], [0.45, 1.41, 51.31], [2.68, 1.34, 50.9], [4.99, 1.69, 50.78], [6.31, 7.67, 50.26], [4.02, 3.86, 50.13], [3.96, 7.94, 49.72], [0.71, 1.71, 48.95], [3.28, 1.99, 48.66], [3.41, 4.86, 48.16], [5.33, 3.25, 47.7], [5.42, 7.38, 47.33], [1.69, 1.0, 46.92], [4.08, 0.99, 46.55], [3.7, 3.53, 46.09], [6.12, 2.25, 45.58], [1.81, 2.53, 45.3], [3.15, 0.45, 44.52], [3.08, 4.53, 44.11], [0.8, 0.72, 43.99], [4.41, 2.56, 43.48], [4.42, 7.05, 43.34], [2.07, 2.82, 42.94], [3.41, 0.75, 42.16], [3.68, 5.18, 41.88], [3.81, 8.05, 41.37], [1.14, 2.28, 40.92], [3.53, 2.27, 40.54], [4.39, 0.04, 40.14], [4.48, 4.17, 39.76], [6.39, 2.57, 39.31], [1.93, 1.29, 38.8], [4.51, 1.56, 38.52], [3.55, 3.63, 37.74], [5.78, 3.57, 37.33], [5.79, 8.05, 37.21], [7.11, 1.6, 36.69], [2.52, 1.93, 36.56], [4.76, 1.86, 36.15], [3.79, 3.93, 35.36], [1.77, 0.07, 35.09], [1.87, 2.94, 34.62], [3.83, 1.33, 34.13], [6.19, 1.3, 33.77], [4.76, 3.23, 33.31], [4.9, 7.35, 33.02], [2.22, 1.63, 32.57], [4.79, 0.17, 31.91], [4.76, 4.85, 31.68], [6.16, 2.36, 30.96], [1.48, 2.64, 30.66], [2.65, 0.54, 30.27]], "relaxed_positions_A": [[3.44, 0.0, 7.02], [1.52, 5.3, 7.26], [7.66, 2.98, 7.28], [5.64, 1.87, 6.8], [3.53, 6.44, 6.8], [9.18, 8.3, 8.8], [4.53, 5.37, 8.83], [4.65, 2.93, 8.83], [2.31, 1.91, 8.91], [6.88, 6.39, 8.89], [5.74, 8.29, 10.91], [8.07, 5.38, 10.91], [1.11, 2.93, 10.91], [5.72, 1.9, 10.9], [3.46, 6.39, 10.9], [2.3, 8.3, 12.88], [4.59, 5.36, 12.88], [4.59, 2.94, 12.88], [2.3, 1.92, 12.88], [6.89, 6.38, 12.88], [5.74, 8.3, 14.86], [8.03, 5.36, 14.86], [1.15, 2.94, 14.86], [5.74, 1.92, 14.86], [3.44, 6.38, 14.86], [2.3, 8.3, 16.85], [4.59, 5.36, 16.85], [4.59, 2.94, 16.85], [2.3, 1.92, 16.85], [6.89, 6.38, 16.85], [5.74, 8.3, 18.84], [8.03, 5.36, 18.84], [1.15, 2.94, 18.84], [5.74, 1.92, 18.84], [3.44, 6.38, 18.84], [2.3, 8.3, 20.83], [4.59, 5.36, 20.83], [4.59, 2.94, 20.83], [2.3, 1.92, 20.83], [6.89, 6.38, 20.83], [5.74, 8.3, 22.82], [8.03, 5.36, 22.82], [1.15, 2.94, 22.82], [5.74, 1.92, 22.82], [3.44, 6.38, 22.82], [6.87, 0.03, 24.85], [4.59, 5.36, 24.86], [4.62, 2.91, 24.86], [2.32, 1.89, 24.73], [6.87, 6.42, 24.76], [3.42, 0.08, 26.8], [8.12, 5.32, 26.61], [1.0, 2.92, 26.55], [5.71, 1.93, 26.84], [3.44, 6.37, 26.95], [6.56, 0.13, 28.96], [4.5, 5.44, 29.04], [3.94, 3.13, 30.16], [2.29, 2.22, 28.55], [6.82, 6.28, 28.5], [7.31, 6.86, 57.27], [1.48, 4.75, 56.86], [6.02, 0.69, 56.5], [2.66, 6.79, 55.77], [7.4, 3.0, 55.62], [7.64, 5.74, 54.98], [4.96, 0.03, 54.5], [0.49, 0.06, 54.2], [3.61, 6.1, 53.76], [6.02, 6.08, 53.38], [7.94, 4.46, 52.9], [8.07, 7.34, 52.44], [6.04, 3.46, 52.14], [5.07, 5.53, 51.37], [7.3, 5.46, 50.96], [2.72, 5.8, 50.84], [1.74, 3.5, 50.32], [8.64, 7.98, 50.19], [6.28, 3.76, 49.79], [5.33, 5.83, 49.01], [7.89, 6.11, 48.73], [5.73, 0.68, 48.22], [3.06, 7.36, 47.76], [7.74, 3.2, 47.39], [6.31, 5.12, 46.98], [1.81, 5.11, 46.61], [8.31, 7.65, 46.15], [3.85, 6.37, 45.65], [6.43, 6.64, 45.37], [7.76, 4.57, 44.59], [5.4, 0.35, 44.18], [5.41, 4.84, 44.06], [2.14, 6.68, 43.54], [6.74, 2.87, 43.41], [6.68, 6.94, 43.0], [8.02, 4.87, 42.22], [6.0, 1.0, 41.94], [6.13, 3.87, 41.44], [5.76, 6.4, 40.98], [8.14, 6.39, 40.6], [2.12, 4.16, 40.2], [6.8, -0.0, 39.83], [4.12, 6.69, 39.37], [6.55, 5.41, 38.86], [2.24, 5.68, 38.58], [8.16, 7.75, 37.8], [3.51, 7.68, 37.39], [1.22, 3.88, 37.27], [4.84, 5.72, 36.75], [7.14, 6.05, 36.62], [2.49, 5.98, 36.22], [8.4, 8.06, 35.45], [6.36, 4.18, 35.14], [6.52, 7.04, 34.66], [8.4, 5.42, 34.22], [3.89, 5.43, 33.82], [2.46, 7.31, 33.43], [7.15, 3.17, 33.05], [6.76, 5.74, 32.57], [2.32, 4.42, 32.02], [0.37, 0.53, 31.86], [3.72, 6.85, 31.11], [6.01, 6.78, 30.69], [7.16, 4.61, 30.26], [2.72, 2.72, 57.27], [3.77, 0.6, 56.86], [3.73, 4.83, 56.5], [4.96, 2.65, 55.77], [5.1, 7.15, 55.62], [3.04, 1.59, 54.98], [2.66, 4.18, 54.5], [5.08, 4.2, 54.2], [5.91, 1.95, 53.76], [1.43, 1.94, 53.38], [3.35, 0.32, 52.9], [3.48, 3.19, 52.44], [3.74, 7.61, 52.14], [0.48, 1.38, 51.37], [2.71, 1.32, 50.96], [5.01, 1.66, 50.84], [6.33, 7.64, 50.32], [4.05, 3.83, 50.19], [3.99, 7.91, 49.79], [0.73, 1.68, 49.01], [3.3, 1.96, 48.73], [3.44, 4.83, 48.22], [5.36, 3.22, 47.76], [5.45, 7.35, 47.39], [1.72, 0.97, 46.98], [4.1, 0.96, 46.61], [3.72, 3.5, 46.15], [6.15, 2.22, 45.65], [1.84, 2.5, 45.37], [3.17, 0.42, 44.59], [3.11, 4.5, 44.18], [0.82, 0.69, 44.06], [4.44, 2.53, 43.54], [4.45, 7.02, 43.41], [2.09, 2.8, 43.0], [3.43, 0.72, 42.22], [3.7, 5.15, 41.94], [3.84, 8.02, 41.44], [1.16, 2.25, 40.98], [3.55, 2.24, 40.6], [4.41, 0.01, 40.2], [4.5, 4.15, 39.83], [6.42, 2.54, 39.37], [1.96, 1.26, 38.86], [4.53, 1.53, 38.58], [3.57, 3.6, 37.8], [5.8, 3.54, 37.39], [5.81, 8.02, 37.27], [7.13, 1.57, 36.75], [2.55, 1.91, 36.62], [4.79, 1.83, 36.22], [3.82, 3.91, 35.44], [1.78, 0.04, 35.14], [1.91, 2.9, 34.66], [3.84, 1.3, 34.19], [6.2, 1.28, 33.81], [4.78, 3.2, 33.36], [4.91, 7.31, 33.08], [2.23, 1.61, 32.61], [4.77, 0.17, 31.95], [4.74, 4.84, 31.77], [6.14, 2.38, 31.02], [1.49, 2.63, 30.72], [2.65, 0.55, 30.29]], "largest_force_eV_per_A": 0.042}, "notes_on_the_results": {"warnings": ["Alone, the slab of Fe₃Al₂Si₃ has states deep in its gap, as a face that isn't fully reconstructed does. Its bare levels, the dipole and the work may therefore be far from a real surface's, and so may the line-up where the crystals hardly bond.", "In r²SCAN's narrower gaps the two crystals' bands overlap, so charge that passes between them may make the offsets too small.", "The joined cell has rearranged, moving an atom of Ga in CaGa₂As₂ by 1.5 Å, and another search could end elsewhere."]}, "run_times": ["structure search with the learned potential PET-MAD and D3 (188 atoms): 286 s on 16 vCPUs (Intel Xeon).", "r²SCAN+rVV10 potentials and edges of a bulk crystal in our DFT code, 2 runs (5 to 16 atoms): 6 to 7 s each on 16 vCPUs (AMD EPYC).", "HSE06 band edges of a bulk crystal in our DFT code, 2 runs (5 to 16 atoms): 9 to 18 s each on 16 vCPUs (AMD EPYC).", "r²SCAN+rVV10 relaxation of a slab in our DFT code, 3 runs (60 to 188 atoms): 77 to 912 s each on 16 vCPUs (AMD EPYC).", "r²SCAN+rVV10 single point of a slab in our DFT code, 3 runs (60 to 188 atoms): 77 to 573 s each on 16 vCPUs (AMD EPYC, Intel Xeon)."]}